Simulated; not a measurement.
{"series": "Adsorption of oxidants on fluorinated bixbyite In₂O₃(111), with 10.1 F per nm²", "what_changes": "the oxidant", "about": "These values are gathered from the members' own records, and the series may have further members that aren't given here. A pair of members is compared in the methods that have both. The methods disagree on it if two put it in opposite orders, each by more than any stated margin, and it's otherwise too close to tell if one is within that margin. Signs are counted likewise. A percentage is null where the mean size is within the margin. Agreement between methods doesn't show that they're right.", "quantities": [{"quantity": "adsorption energy, in eV", "methods_and_checks": ["Plane-wave PAW DFT, with one adsorbate in a periodic slab's cell. A learned potential proposed the poses, r²SCAN+rVV10 relaxed the best, and the other functionals took its lowest structure, which they relaxed again on metals and left as it was elsewhere, so another form may be lower in them. Each value is for the lowest structure found in which the adsorbate stays whole, counted from the clean slab and the free adsorbate, and is negative for binding. A member that reacted in every start, or in effect in its lowest structure, is missing. Reactions weren't searched for and no barrier was calculated, so a member with no remark on a lower product may be only metastable too. Members can also differ in their cell, as each one's coverage shows, and unlike surfaces in their slab's thickness and in how fully they're ended."], "members": [{"member": "H2O", "note": "0.6 per nm²; O bonded to the surface's In at 2.18 Å, hydrogen-bonded, with 1 In–O bond of the slab opened; its class is unchecked against measurements", "r²SCAN+rVV10": -1.42, "rev-vdW-DF2": -1.21, "RPBE-D3": -1.05, "HSE06-D3": -1.33, "ωB97M-V": -1.41}, {"member": "O2", "note": "0.6 per nm²; O partly bonded to the surface's In at 2.64 Å; its class is unchecked against measurements", "r²SCAN+rVV10": -0.3, "rev-vdW-DF2": -0.18, "RPBE-D3": -0.09, "HSE06-D3": -0.18, "ωB97M-V": -0.26}, {"member": "O3", "note": "0.6 per nm²; O bonded to the surface's In at 2.39 Å; its class is unchecked against measurements", "r²SCAN+rVV10": -0.72, "rev-vdW-DF2": -0.53, "RPBE-D3": -0.31, "HSE06-D3": -0.38, "ωB97M-V": -0.51}, {"member": "N2O", "note": "0.6 per nm²; O bonded to the surface's In at 2.46 Å; its class is unchecked against measurements", "r²SCAN+rVV10": -0.55, "rev-vdW-DF2": -0.37, "RPBE-D3": -0.24, "HSE06-D3": -0.45, "ωB97M-V": -0.6}], "agreement": {"margin": 0.05, "all methods": {"on_each_member's_sign": {"agree": 4, "disagree": 0}, "on_each_pair's_order": {"agree": 5, "disagree": 1}}, "rev-vdW-DF2 against r²SCAN+rVV10": {"on_each_member's_sign": {"agree": 4, "disagree": 0}, "on_each_pair's_order": {"agree": 6, "disagree": 0}, "mean_difference": 0.175, "mean_absolute_difference_as_percent_of_the_mean_size": 23.4, "mean_absolute_difference_in_changes_between_members_as_percent_of_their_mean_size": 7.9}, "RPBE-D3 against r²SCAN+rVV10": {"on_each_member's_sign": {"agree": 4, "disagree": 0}, "on_each_pair's_order": {"agree": 6, "disagree": 0}, "mean_difference": 0.325, "mean_absolute_difference_as_percent_of_the_mean_size": 43.5, "mean_absolute_difference_in_changes_between_members_as_percent_of_their_mean_size": 18.7}, "HSE06-D3 against r²SCAN+rVV10": {"on_each_member's_sign": {"agree": 4, "disagree": 0}, "on_each_pair's_order": {"agree": 5, "disagree": 1}, "mean_difference": 0.162, "mean_absolute_difference_as_percent_of_the_mean_size": 21.7, "mean_absolute_difference_in_changes_between_members_as_percent_of_their_mean_size": 21.8}, "ωB97M-V against r²SCAN+rVV10": {"on_each_member's_sign": {"agree": 4, "disagree": 0}, "on_each_pair's_order": {"agree": 5, "disagree": 1}, "mean_difference": 0.0525, "mean_absolute_difference_as_percent_of_the_mean_size": 10.4, "mean_absolute_difference_in_changes_between_members_as_percent_of_their_mean_size": 22.9}}}]}